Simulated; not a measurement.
{"material": "P3₁21 GeO₂(10-11) on Fm-3m Ar(100)", "family": "junctions of semiconductors and insulators", "design": {"substrate": "Ar", "film": "GeO2 P3_121", "fit": 1}, "method": "One abrupt interface between two stoichiometric slabs in vacuum, at 0 K, with the film strained to the substrate. Indices are on the axes of each space group's standard setting. Each crystal was relaxed beforehand in r²SCAN+rVV10 in VASP. The learned potential PET-MAD ranked its faces and endings, and with D3 chose the arrangement, and but for magnetic metals and some other magnets set the film's thinning and inner displacements and each slab's far face, which DFT holds as they are. r²SCAN+rVV10 in our DFT code (PAW, 480 eV, dipole correction) relaxed up to 6 Å on each side of the interface, and the same atoms of each slab alone, for up to three pairs of endings. The values are those of the pair with the highest work of separation less the cost of its two cuts, which is the potential's less what the bare slabs gain in DFT. That pair's bare film is then compared, by its shape, with a table, made once beforehand, of the substrates that this library's calculations relaxed for the same cut of its face. Here the most like of them lies clearly above the lowest in a cell that tiles this one, of those with no more paired anions. So the film is also started from that lowest slab, strained to fit, and relaxed and run in the same way as the search's. It ends 0.41 J/m² lower, so the work of separation, the film's bare levels and the dipole are that film's. The field that carries the film's band edges to the interface in the joined cell is still fitted with the search's own film. Band edges are those of the unstrained bulk crystals in HSE06, plus any spin–orbit shift, lined up by the atoms' potentials in each slab's middle, and followed to the interface along any field there. The spin–orbit shifts of GeO₂ are from r²SCAN in VASP.", "check_against_measurements": {"summary": "The valence offsets were compared with published measurements on 103 pairs, whatever face was measured, and the conduction offsets on 40, many of them derived from measured gaps. They were 0.91 and 0.93 eV off (root mean square). Half of the valence offsets were within 0.38 eV, but 19 missed by over 1 eV, and the worst by 3.9 eV. Sorted afterwards, those with a face that is said to be made neutral by a partly filled plane, or with a warning of a field, did no better than predicting no change, and those with a gap of over 6 eV were about 1.2 eV off. The work and the dipole are unchecked. About a fifth of the library was added after this comparison: most of its magnets, ordered alloys and semimetals, every crystal of over 24 atoms, and those with Pr, Nd or a noble gas.", "properties": {"valence offset": {"bar": "missed, with a mean error in a change of 0.92 eV, against a bar of 0.35 and 1.76 for predicting no change", "least_change_taken_as_resolved": "0.95 eV"}, "conduction offset": {"bar": "missed, with a mean error in a change of 0.70 eV, against a bar of 0.35 and 1.42 for predicting no change", "least_change_taken_as_resolved": "0.95 eV"}}}, "known_limit": "Our DFT code often warns that a k-mesh, which is shifted off Γ, lacks the crystal's symmetry. For 107 bulk crystals with that warning, the HSE06 gaps were within 0.1 eV of VASP's. Its effect on the slabs is untested.", "warnings": ["Nothing tests how far the two crystals would react in time, or whether this interface could be grown. Other faces, endings or oxygen contents can give very different values."], "caution": "Some of these results are doubtful; see the notes after them.", "substrate": {"formula": "Ar", "space_group": "Fm-3m", "lattice_lengths_A": [5.176, 5.176, 5.176], "face": "(100)", "cells_in_the_ending": 1, "outer_planes_before_relaxing": "Ar, Ar at 2.6 Å", "hse06_gap_eV": 10.41, "r2scan_rvv10_gap_without_spin_orbit_coupling_eV": 9.53, "spin_orbit_coupling_included": false, "bare_ionisation_energy_eV": 10.9, "bare_electron_affinity_eV": 0.49}, "film": {"formula": "GeO2", "space_group": "P3_121", "lattice_lengths_A": [4.927, 4.927, 5.651], "face": "(10-11)", "cells_in_the_ending": 1, "outer_planes_before_relaxing": "O, GeO at 0.9 Å, GeO₂ at 1.3 Å, GeO at 1.8 Å", "on_the_relaxed_bare_face": "each element's outermost atom lies at a depth of 0.0 Å for O and 1.1 Å for Ge", "note": "The lattice lengths are the unstrained crystal's, and the bare levels the strained film's.", "hse06_gap_eV": 5.43, "r2scan_rvv10_gap_without_spin_orbit_coupling_eV": 4.14, "spin_orbit_coupling_included": true, "bare_ionisation_energy_eV": 9.43, "bare_electron_affinity_eV": 4.0}, "fit": "3 cells of GeO₂(10-11) on 8 of Ar(100), with [01-1-1] along [001], in 107.2 Å² and 218 atoms; the film is strained by +3.4% and −1.0% in the plane and −0.4% along its normal", "values": {"valence_offset_eV": null, "conduction_offset_eV": null, "work_of_separation_J_per_m2": null, "shortest_distance_across_A": null, "interface_dipole_eV": null, "alignment": null}, "standard_errors": {}, "definitions": {"valence_offset_eV": "The film's valence edge less the substrate's.", "conduction_offset_eV": "The film's conduction edge less the substrate's.", "work_of_separation_J_per_m2": "The energy to part the interface into two relaxed slabs, with the film still strained.", "shortest_distance_across_A": "The shortest distance between an atom of the substrate and one of the film.", "interface_dipole_eV": "How far joining raises the film's levels against the substrate's, from where a common vacuum level puts them."}, "search": ["GeO₂ ends, before relaxing and in one cell of its face, in O, GeO at 0.9 Å, GeO₂ at 1.3 Å, GeO at 1.8 Å", "GeO₂ is chiral, and the search may have laid it in either hand"], "other_endings": [], "bonding": null, "structure": {"cell_A": [[7.321, 7.321, 0.0], [-7.321, 7.321, 0.0], [0.0, 0.0, 51.84]], "symbols": "Ar Ar Ar Ar Ar Ar Ar Ar Ar Ar Ar Ar Ar Ar Ar Ar Ar Ar Ar Ar Ar Ar Ar Ar Ar Ar Ar Ar Ar Ar Ar Ar Ar Ar Ar Ar Ar Ar Ar Ar Ar Ar Ar Ar Ar Ar Ar Ar Ar Ar Ar Ar Ar Ar Ar Ar O O Ge O Ge O Ge O O O O Ge O Ge O Ge O O O O Ge O Ge O Ge O O O O Ge O Ge O Ge O O O O Ge O Ge O Ge O O O O Ge O Ge O Ge O O O O Ge O Ge O Ge O O O O Ge O Ge O Ge O O O O Ge O Ge O Ge O O O O Ge O Ge O Ge O O O O Ge O Ge O Ge O O O O Ge O Ge O Ge O O O O Ge O Ge O Ge O O O O Ge O Ge O Ge O O O O Ge O Ge O Ge O O O O Ge O Ge O Ge O O O O Ge O Ge O Ge O O O O Ge O Ge O Ge O O", "substrate_atoms": 56, "positions_from_the_learned_potential_A": [[3.6, 10.97, 6.7], [-1.86, 5.48, 9.44], [-3.66, 3.66, 12.17], [-1.83, 5.49, 14.76], [-3.66, 3.66, 17.34], [-1.72, 5.47, 20.0], [-3.18, 4.32, 23.08], [-3.72, 7.31, 6.7], [-1.86, 9.14, 9.44], [-3.66, 7.32, 12.17], [-1.83, 9.15, 14.76], [-3.66, 7.32, 17.34], [-1.88, 9.18, 20.18], [-4.73, 7.58, 23.2], [7.26, 7.31, 6.7], [1.8, 1.82, 9.44], [0.0, 0.0, 12.17], [1.83, 1.83, 14.76], [0.0, 0.0, 17.34], [1.71, 2.01, 20.09], [6.41, 6.68, 23.53], [-0.06, 3.65, 6.7], [1.8, 5.48, 9.44], [0.0, 3.66, 12.17], [1.83, 5.49, 14.76], [0.0, 3.66, 17.34], [1.75, 5.66, 21.36], [0.24, 2.99, 23.37], [-0.06, 7.31, 6.7], [1.8, 9.14, 9.44], [0.0, 7.32, 12.17], [1.83, 9.15, 14.76], [0.0, 7.32, 17.34], [1.87, 9.01, 19.89], [-1.04, 7.42, 23.3], [-0.06, 10.97, 6.7], [1.8, 12.8, 9.44], [0.0, 10.98, 12.17], [-5.49, 5.49, 14.76], [0.0, 10.98, 17.34], [-5.46, 5.57, 20.12], [0.57, 10.64, 22.7], [3.6, 3.65, 6.7], [5.46, 5.48, 9.44], [3.66, 3.66, 12.17], [5.49, 5.49, 14.76], [3.66, 3.66, 17.34], [5.28, 5.51, 20.14], [-3.06, 10.92, 23.29], [3.6, 7.31, 6.7], [5.46, 9.14, 9.44], [3.66, 7.32, 12.17], [5.49, 9.15, 14.76], [3.66, 7.32, 17.34], [5.35, 9.08, 20.81], [3.1, 8.08, 23.76], [-5.33, 7.69, 45.14], [-0.18, 13.12, 44.4], [-3.34, 10.21, 43.05], [5.29, 8.58, 43.82], [-6.09, 6.81, 43.97], [4.29, 6.11, 43.31], [-1.47, 12.62, 43.39], [2.32, 3.26, 42.98], [-6.78, 7.65, 42.52], [-1.0, 12.58, 41.69], [4.31, 8.09, 41.09], [-6.23, 7.48, 40.9], [-4.69, 8.31, 40.62], [-1.53, 1.73, 40.46], [-5.89, 5.9, 40.21], [-4.41, 9.92, 40.04], [-0.27, 0.68, 39.91], [-2.01, 12.46, 39.12], [-3.84, 9.99, 38.41], [-5.66, 8.02, 37.61], [-1.55, 12.31, 37.44], [-0.02, 13.1, 37.15], [-4.29, 8.97, 37.06], [6.08, 8.23, 36.94], [-7.03, 7.43, 36.68], [4.39, 5.56, 36.52], [2.65, 2.7, 35.73], [-6.5, 7.55, 35.01], [-1.0, 12.9, 34.22], [-4.21, 9.87, 34.04], [4.64, 8.22, 33.76], [0.38, 13.85, 33.67], [-3.9, 8.23, 33.55], [4.96, 4.99, 33.29], [1.73, 3.12, 33.13], [-0.01, 0.26, 32.33], [-1.84, 12.43, 31.62], [-3.56, 10.45, 31.06], [-6.79, 7.44, 30.7], [-5.26, 8.23, 30.51], [5.01, 9.17, 30.16], [0.75, 13.15, 30.12], [2.36, 2.59, 30.14], [-0.79, 0.82, 29.61], [4.59, 5.21, 29.03], [-4.22, 10.11, 28.59], [1.07, 1.21, 27.46], [5.16, 5.31, 27.35], [-0.65, 13.52, 27.45], [-4.86, 9.58, 27.04], [5.38, 8.52, 27.02], [-0.49, 0.58, 27.7], [-3.64, 8.44, 26.44], [2.2, 3.71, 26.19], [1.99, 5.25, 45.14], [-0.18, 3.36, 44.4], [3.98, 7.77, 43.05], [-2.03, 6.14, 43.82], [1.23, 4.37, 43.97], [-3.03, 3.67, 43.31], [-1.47, 2.86, 43.39], [2.32, 8.14, 42.98], [0.54, 5.21, 42.52], [-1.0, 2.82, 41.69], [-3.01, 5.65, 41.09], [1.09, 5.03, 40.9], [2.64, 5.87, 40.62], [-1.53, 6.61, 40.46], [1.43, 3.46, 40.21], [2.91, 7.48, 40.04], [-0.27, 5.56, 39.91], [-2.01, 2.7, 39.12], [3.48, 7.55, 38.41], [1.66, 5.58, 37.61], [-1.55, 2.55, 37.44], [-0.02, 3.34, 37.15], [3.03, 6.53, 37.06], [-1.25, 5.79, 36.94], [0.3, 4.99, 36.68], [-2.93, 3.12, 36.52], [2.65, 7.58, 35.73], [0.82, 5.11, 35.01], [-1.0, 3.14, 34.22], [3.11, 7.43, 34.04], [-2.68, 5.78, 33.76], [0.38, 4.09, 33.67], [3.42, 5.79, 33.55], [-2.36, 2.55, 33.29], [1.73, 8.0, 33.13], [-0.01, 5.14, 32.33], [-1.84, 2.67, 31.62], [3.71, 8.06, 30.4], [0.46, 5.02, 30.63], [2.0, 5.86, 30.54], [-2.34, 6.51, 30.32], [0.8, 3.32, 30.36], [2.29, 7.32, 29.61], [-0.99, 5.55, 29.8], [-2.49, 3.07, 28.95], [2.54, 7.08, 27.93], [0.85, 5.06, 28.11], [-2.38, 2.9, 27.17], [-0.96, 3.64, 26.5], [2.19, 5.54, 26.89], [-1.95, 6.07, 26.78], [-0.38, 5.27, 26.82], [3.88, 5.72, 26.29], [0.85, 6.0, 25.77], [1.99, 10.13, 45.14], [-0.18, 8.24, 44.4], [-3.34, 5.33, 43.05], [-2.03, 11.02, 43.82], [1.23, 9.25, 43.97], [-3.03, 8.55, 43.31], [-1.47, 7.74, 43.39], [-5.0, 5.7, 42.98], [0.54, 10.09, 42.52], [-1.0, 7.7, 41.69], [-3.01, 10.53, 41.09], [1.09, 9.92, 40.9], [2.64, 10.75, 40.62], [-1.53, 11.49, 40.46], [1.43, 8.34, 40.21], [-4.41, 5.04, 40.04], [-0.27, 10.44, 39.91], [-2.01, 7.58, 39.12], [-3.84, 5.11, 38.41], [1.66, 10.46, 37.61], [-1.55, 7.43, 37.44], [-0.02, 8.22, 37.15], [3.03, 11.41, 37.06], [-1.25, 10.67, 36.94], [0.3, 9.87, 36.68], [-2.93, 8.0, 36.52], [-4.67, 5.14, 35.73], [0.82, 9.99, 35.01], [-1.0, 8.02, 34.22], [-4.21, 4.99, 34.04], [-2.68, 10.66, 33.76], [0.38, 8.97, 33.67], [3.42, 10.67, 33.55], [-2.36, 7.43, 33.29], [1.73, 12.88, 33.13], [-0.01, 10.02, 32.33], [-1.84, 7.55, 31.62], [-3.71, 5.58, 30.89], [0.59, 9.84, 30.71], [2.04, 10.75, 30.51], [-2.34, 11.43, 30.3], [0.84, 8.28, 30.02], [-5.0, 5.03, 29.86], [-0.87, 10.42, 29.68], [-2.89, 7.58, 29.06], [-4.51, 5.21, 28.22], [1.15, 10.44, 27.82], [-2.41, 7.64, 27.38], [-0.83, 8.43, 27.39], [2.13, 11.62, 26.81], [-1.66, 11.01, 26.93], [-0.51, 10.07, 27.79], [3.48, 10.55, 26.36], [1.36, 12.44, 25.6]], "relaxed_positions_A": [[3.6, 10.97, 6.7], [-1.86, 5.48, 9.44], [-3.66, 3.66, 12.17], [-1.83, 5.49, 14.76], [-3.66, 3.66, 17.34], [-1.72, 5.48, 20.07], [-3.24, 4.28, 23.13], [-3.72, 7.31, 6.7], [-1.86, 9.14, 9.44], [-3.66, 7.32, 12.17], [-1.83, 9.15, 14.76], [-3.66, 7.32, 17.34], [-1.84, 9.12, 20.19], [-4.84, 7.48, 23.32], [7.26, 7.31, 6.7], [1.8, 1.82, 9.44], [0.0, 0.0, 12.17], [1.83, 1.83, 14.76], [0.0, 0.0, 17.34], [1.8, 2.0, 20.14], [6.28, 6.78, 23.93], [-0.06, 3.65, 6.7], [1.8, 5.48, 9.44], [0.0, 3.66, 12.17], [1.83, 5.49, 14.76], [0.0, 3.66, 17.34], [1.79, 5.64, 21.24], [0.23, 3.04, 23.38], [-0.06, 7.31, 6.7], [1.8, 9.14, 9.44], [0.0, 7.32, 12.17], [1.83, 9.15, 14.76], [0.0, 7.32, 17.34], [1.85, 9.11, 20.04], [-1.17, 7.46, 23.53], [-0.06, 10.97, 6.7], [1.8, 12.8, 9.44], [0.0, 10.98, 12.17], [-5.49, 5.49, 14.76], [0.0, 10.98, 17.34], [-5.46, 5.54, 20.14], [0.36, 10.78, 22.85], [3.6, 3.65, 6.7], [5.46, 5.48, 9.44], [3.66, 3.66, 12.17], [5.49, 5.49, 14.76], [3.66, 3.66, 17.34], [5.45, 5.45, 20.27], [-3.21, 10.86, 23.34], [3.6, 7.31, 6.7], [5.46, 9.14, 9.44], [3.66, 7.32, 12.17], [5.49, 9.15, 14.76], [3.66, 7.32, 17.34], [5.46, 9.1, 20.52], [2.81, 8.13, 23.92], [-5.32, 7.69, 44.98], [-0.17, 13.12, 44.23], [-3.33, 10.21, 42.89], [5.31, 8.58, 43.66], [-6.08, 6.81, 43.81], [4.31, 6.11, 43.14], [-1.45, 12.62, 43.23], [2.33, 3.25, 42.82], [-6.77, 7.65, 42.35], [-0.99, 12.58, 41.52], [4.33, 8.09, 40.92], [-6.21, 7.47, 40.74], [-4.67, 8.31, 40.46], [-1.51, 1.73, 40.3], [-5.88, 5.9, 40.05], [-4.4, 9.92, 39.88], [-0.26, 0.67, 39.75], [-2.0, 12.46, 38.96], [-3.83, 9.99, 38.24], [-5.65, 8.02, 37.44], [-1.54, 12.31, 37.27], [-0.01, 13.1, 36.99], [-4.27, 8.97, 36.9], [6.09, 8.22, 36.77], [-7.01, 7.43, 36.52], [4.41, 5.56, 36.35], [2.66, 2.7, 35.56], [-6.49, 7.55, 34.85], [-0.99, 12.9, 34.05], [-4.2, 9.87, 33.88], [4.65, 8.22, 33.6], [0.39, 13.85, 33.51], [-3.89, 8.22, 33.38], [4.97, 4.99, 33.12], [1.75, 3.12, 32.96], [0.0, 0.26, 32.17], [-1.83, 12.43, 31.46], [-3.55, 10.45, 30.93], [-6.78, 7.43, 30.54], [-5.25, 8.21, 30.38], [5.02, 9.15, 30.01], [0.77, 13.13, 29.98], [2.38, 2.57, 30.01], [-0.78, 0.82, 29.46], [4.57, 5.2, 28.88], [-4.19, 10.08, 28.46], [1.09, 1.21, 27.37], [5.17, 5.31, 27.2], [-0.64, 13.51, 27.35], [-4.84, 9.57, 26.91], [5.37, 8.51, 26.88], [-0.48, 0.57, 27.52], [-3.64, 8.42, 26.31], [2.2, 3.71, 26.09], [2.0, 5.25, 44.98], [-0.17, 3.36, 44.23], [3.99, 7.77, 42.89], [-2.02, 6.14, 43.66], [1.24, 4.37, 43.81], [-3.02, 3.67, 43.14], [-1.45, 2.86, 43.23], [2.33, 8.14, 42.82], [0.55, 5.21, 42.35], [-0.99, 2.82, 41.52], [-2.99, 5.65, 40.92], [1.11, 5.03, 40.74], [2.65, 5.87, 40.46], [-1.51, 6.61, 40.3], [1.44, 3.46, 40.05], [2.92, 7.48, 39.88], [-0.26, 5.56, 39.75], [-2.0, 2.7, 38.96], [3.49, 7.55, 38.24], [1.67, 5.58, 37.44], [-1.54, 2.55, 37.27], [-0.01, 3.34, 36.99], [3.05, 6.53, 36.9], [-1.23, 5.78, 36.77], [0.31, 4.99, 36.52], [-2.92, 3.12, 36.35], [2.66, 7.58, 35.56], [0.83, 5.11, 34.85], [-0.99, 3.14, 34.05], [3.12, 7.43, 33.88], [-2.67, 5.78, 33.6], [0.39, 4.09, 33.51], [3.43, 5.78, 33.38], [-2.35, 2.55, 33.12], [1.75, 8.0, 32.96], [0.0, 5.14, 32.17], [-1.83, 2.67, 31.46], [3.73, 8.03, 30.29], [0.48, 5.01, 30.45], [2.02, 5.86, 30.43], [-2.34, 6.51, 30.16], [0.81, 3.3, 30.21], [2.31, 7.3, 29.48], [-1.0, 5.52, 29.65], [-2.53, 3.05, 28.8], [2.58, 7.07, 27.81], [0.87, 5.07, 28.02], [-2.39, 2.9, 27.03], [-0.93, 3.62, 26.44], [2.2, 5.53, 26.77], [-1.94, 6.05, 26.71], [-0.36, 5.26, 26.73], [3.89, 5.72, 26.14], [0.86, 5.98, 25.67], [2.0, 10.13, 44.98], [-0.17, 8.24, 44.23], [-3.33, 5.33, 42.89], [-2.02, 11.02, 43.66], [1.24, 9.25, 43.81], [-3.02, 8.55, 43.14], [-1.45, 7.74, 43.23], [-4.99, 5.69, 42.82], [0.55, 10.09, 42.35], [-0.99, 7.7, 41.52], [-2.99, 10.53, 40.92], [1.11, 9.91, 40.74], [2.65, 10.75, 40.46], [-1.51, 11.49, 40.3], [1.44, 8.34, 40.05], [-4.4, 5.03, 39.88], [-0.26, 10.44, 39.75], [-2.0, 7.58, 38.96], [-3.83, 5.11, 38.24], [1.67, 10.46, 37.44], [-1.54, 7.43, 37.27], [-0.01, 8.22, 36.99], [3.05, 11.41, 36.9], [-1.23, 10.66, 36.77], [0.31, 9.87, 36.52], [-2.92, 8.0, 36.35], [-4.66, 5.14, 35.56], [0.83, 9.99, 34.85], [-0.99, 8.02, 34.05], [-4.2, 4.99, 33.88], [-2.67, 10.66, 33.6], [0.39, 8.97, 33.51], [3.43, 10.66, 33.38], [-2.35, 7.43, 33.12], [1.75, 12.88, 32.96], [0.0, 10.02, 32.17], [-1.83, 7.55, 31.46], [-3.69, 5.58, 30.75], [0.6, 9.83, 30.54], [2.06, 10.74, 30.4], [-2.33, 11.42, 30.14], [0.85, 8.26, 29.88], [-4.98, 5.01, 29.71], [-0.87, 10.42, 29.53], [-2.87, 7.59, 28.92], [-4.48, 5.2, 28.08], [1.17, 10.44, 27.72], [-2.39, 7.63, 27.24], [-0.82, 8.43, 27.26], [2.13, 11.64, 26.66], [-1.67, 11.0, 26.79], [-0.48, 10.07, 27.62], [3.48, 10.56, 26.2], [1.29, 12.43, 25.5]], "largest_force_eV_per_A": 0.087}, "notes_on_the_results": {"warnings": ["Alone, the slab of GeO₂ has states deep in its gap, as a face that isn't fully reconstructed does. Its bare levels, the dipole and the work may therefore be far from a real surface's, and so may the line-up where the crystals hardly bond.", "The joined cell has rearranged, moving an atom of Ar in Ar by 1.8 Å and an atom of O in GeO₂ by 2.0 Å, and another search could end elsewhere.", "Alone, the slab of GeO₂ has rearranged, moving an atom of O by 2.0 Å. Its bare levels are that slab's, and the work is measured against it.", "The joined cell is the search's own, and wasn't started again from the lower bare film, so it may not be the lowest. A lower one would have a higher work, and could have another line-up and dipole.", "The comparison with measurements had each search's own bare slabs and joined cell, so it doesn't test a work that is found this way."], "why_null": "Values of valence_offset_eV, conduction_offset_eV, work_of_separation_J_per_m2, interface_dipole_eV, alignment, shortest_distance_across_A and bonding that aren't known to be sound are left out."}, "run_times": ["structure search with the learned potential PET-MAD and D3 (218 atoms): 726 s on 16 vCPUs (Intel Xeon).", "r²SCAN+rVV10 potentials and edges of a bulk crystal in our DFT code, 2 runs (1 to 9 atoms): 4 to 9 s each on 16 vCPUs (AMD EPYC, Intel Xeon).", "HSE06 band edges of a bulk crystal in our DFT code, 2 runs (1 to 9 atoms): 5 to 9 s each on 16 vCPUs (AMD EPYC).", "r²SCAN+rVV10 relaxation of a slab in our DFT code, 3 runs (56 to 218 atoms): 22 to 1,030 s each on 16 vCPUs (AMD EPYC, Intel Xeon).", "r²SCAN+rVV10 single point of a slab in our DFT code, 3 runs (56 to 218 atoms): 22 to 118 s each on 16 vCPUs (AMD EPYC).", "r²SCAN+rVV10 relaxation of the film that starts from the table's slab in our DFT code (162 atoms): 584 s on 16 vCPUs (Intel Xeon).", "r²SCAN+rVV10 single point of the film that starts from the table's slab in our DFT code (162 atoms): 226 s on 16 vCPUs (Intel Xeon).", "HSE06 band edges of Ar, at listed points and over the zone, in our DFT code (1 atoms): 7 s on 16 vCPUs (AMD EPYC).", "HSE06 band edges of GeO₂, at listed points and over the zone, in our DFT code (9 atoms): 12 s on 16 vCPUs (Intel Xeon)."]}